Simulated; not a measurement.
{"formula": "LaPt4Cu", "space_group": "P-6m2", "property": "Bader charges", "method": {"name": "r²SCAN, with Bader's analysis of the density", "program": "our DFT code", "known_error": "In our tests on over 100 crystals, our DFT code's and VASP's mean charges of an element differed by 0.01 e in the median, and by about 0.3 e at most, in perchlorates, where our DFT code's match a calculation with all the electrons."}, "notes": ["A Bader charge is not an oxidation state: in a salt it's usually smaller, and in an alloy it also counts how the atoms share the space.", "Our own script averages the atoms' charges, and gives any maximum of the density on a bond between two like atoms of a non-metal or metalloid to those atoms.", "Electrons between the atoms, as in an electride, count as an atom's unless the density has a maximum there.", "The values leave out spin–orbit coupling."], "structure": {"cell": {"a": 5.402, "c": 4.3}, "sites": [["La", "1a", 0, 0, 0], ["Pt", "1c", "1/3", "2/3", 0], ["Pt", "3k", 0.5028, 0.4972, 0.5], ["Cu", "1e", "2/3", "1/3", 0]], "relaxed_in": "r²SCAN", "starting_structure": "a guess, made by putting other elements into another crystal's structure, and relaxing or resizing it with learned potentials"}, "values": {"mean_charges_e": {"La": 1.78, "Pt": -0.49, "Cu": 0.19}, "mean_basin_volumes_Å3": {"La": 20.3, "Pt": 19.1, "Cu": 12.0}}, "ground_state": {"method": "r²SCAN", "program": "our DFT code", "energy_above_hull_meV_per_atom": 14, "magnetic_order": "none"}, "run_times": {"this_property": ["Our DFT code, r²SCAN single point with Bader charges (6 atoms, 972 k-points): 28 s on 4 vCPUs (AMD EPYC)."]}}